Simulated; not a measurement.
{"material": "Pm-3m NiAl(110) on P2₁3 ZrOS(110)", "family": "metals on semiconductors and insulators", "design": {"substrate": "ZrOS", "film": "NiAl", "fit": 1}, "method": "One abrupt interface between two stoichiometric slabs in vacuum, at 0 K, with the film strained to the substrate. Indices are on the axes of each space group's standard setting. Each crystal was relaxed beforehand in r²SCAN+rVV10 in VASP. The learned potential PET-MAD ranked its faces and endings, and with D3 chose the arrangement, and but for magnetic metals and some other magnets set the film's thinning and inner displacements and each slab's far face, which DFT holds as they are. r²SCAN+rVV10 in our DFT code (PAW, 480 eV, dipole correction) relaxed up to 6 Å on each side of the interface, and the same atoms of each slab alone, for up to three pairs of endings. The values are those of the pair with the highest work of separation less the cost of its two cuts, which is the potential's less what the bare slabs gain in DFT. Band edges are those of the unstrained bulk crystals in HSE06, plus any spin–orbit shift from r²SCAN in VASP, lined up by the atoms' potentials in each slab's middle, and followed to the interface along any field there.", "check_against_measurements": {"summary": "The barriers were compared with published measurements on 249 pairs, whatever face was measured and with a pair's two barriers related by its measured gap, and were 0.45 eV off for electrons and 0.53 for holes (root mean square), with the largest misses on wide gaps. Their differences between two substrates under one metal beat predicting none, though for electrons only narrowly without the gaps of over 5 eV, but those between two metals on one substrate didn't: they were 0.44 eV off against 0.38, though 70% of those measured at 0.2 eV or more had the right sign. The works were compared with those of 62 pairs, mostly from liquid drops on ceramics or glass and then raised by 28% (the median by which the solid metals' calculated surface energies exceed their liquids' measured surface tensions), and were 0.76 J/m² too high on average, most of all on nitrides, SiC and diamond, and their differences were worse than predicting none (1.04 against 0.54 J/m²). The dipole is unchecked. Where two metals' barriers were calculated to differ by 0.65 eV or more, the measured difference was typically a third of that, so a ranking of metals is the calculation's, and may not hold in real contacts. The 25 electron barriers that were calculated at 0.6 eV or less, with 1.5 eV or more for holes, were 0.5 eV too low on average. About a fifth of the library was added after this comparison: most of its magnets, ordered alloys and semimetals, every crystal of over 24 atoms, and those with Pr, Nd or a noble gas. Eleven electron barriers with those metals, seven of them Cr's, were then 0.77 eV off, or 0.43 without Cr on BN, which was 2.2 eV too low. Three more were stopped unfinished.", "properties": {"electron barrier": {"bar": "missed, with an error in a change of substrate of 0.63 eV, against a bar of 0.40 and 1.31 for predicting no change", "least_change_taken_as_resolved": "0.65 eV"}, "hole barrier": {"bar": "missed, with an error in a change of substrate of 0.80 eV, against a bar of 0.40 and 1.71 for predicting no change", "least_change_taken_as_resolved": "0.8 eV"}}, "failed": {"a barrier's change between two metals on one substrate": "an error of 0.44 eV, against a bar of 0.40 and 0.38 for predicting no change", "work of separation": "an error in a change of 1.04 J/m², against a bar of 0.45 and 0.54 for predicting no change"}}, "known_limit": "Against measurements of liquid metals on crystals with a gap, this method's works of separation did worse than predicting no change. They are those of ideal, clean faces, and can be many times the measured ones, above all on diamond, SiC and nitrides.", "warnings": ["Nothing tests how far the two crystals would react in time, or whether this interface could be grown. Other faces, endings or oxygen contents can give very different values."], "substrate": {"formula": "ZrOS", "space_group": "P2_13", "lattice_lengths_A": [5.708, 5.708, 5.708], "face": "(110)", "cells_in_the_ending": 1, "outer_planes_before_relaxing": "S, ZrOS at 0.7 Å, ZrO at 1.3 Å, ZrO at 2.0 Å", "on_the_relaxed_bare_face": "each element's outermost atom lies at a depth of 0.0 Å for S, 0.8 Å for O and 1.0 Å for Zr", "hse06_gap_eV": 3.48, "r2scan_rvv10_gap_without_spin_orbit_coupling_eV": 2.82, "spin_orbit_coupling_included": true, "bare_ionisation_energy_eV": 7.02, "bare_electron_affinity_eV": 3.54}, "film": {"formula": "NiAl", "space_group": "Pm-3m", "lattice_lengths_A": [2.857, 2.857, 2.857], "face": "(110)", "cells_in_the_ending": 1, "outer_planes_before_relaxing": "NiAl, NiAl at 2.0 Å", "on_the_relaxed_bare_face": "each element's outermost atom lies at a depth of 0.0 Å for Al and 0.2 Å for Ni", "note": "The lattice lengths are the unstrained crystal's, and the bare levels the strained film's.", "bare_work_function_eV": 4.87}, "fit": "4 cells of NiAl(110) on 1 of ZrOS(110), with [001] along [001], in 46.1 Å² and 108 atoms; the film is strained by −0.1% and −0.1% in the plane and +0.2% along its normal", "values": {"electron_barrier_eV": 0.94, "hole_barrier_eV": 2.54, "work_of_separation_J_per_m2": 1.22, "shortest_distance_across_A": 1.9, "interface_dipole_eV": 0.4}, "standard_errors": {}, "definitions": {"electron_barrier_eV": "The substrate's conduction edge less the Fermi level.", "hole_barrier_eV": "The Fermi level less the substrate's valence edge.", "work_of_separation_J_per_m2": "The energy to part the interface into two relaxed slabs, with the film still strained.", "shortest_distance_across_A": "The shortest distance between an atom of the substrate and one of the film.", "interface_dipole_eV": "How far joining raises the film's levels against the substrate's, from where a common vacuum level puts them."}, "search": ["the learned potential PET-MAD, with D3's dispersion, relaxed 32 placings, and has a work of separation of 1.36 J/m² for this one", "ZrOS ends, before relaxing and in one cell of its face, in S, ZrOS at 0.7 Å, ZrO at 1.3 Å, ZrO at 2.0 Å", "NiAl ends, before relaxing and in one cell of its face, in NiAl, NiAl at 2.0 Å"], "other_endings": [], "bonding": "shortest distance across 1.90 Å (Al–O, the film's atom first); contacts within 1.17 times their covalent radii and 0.7 Å of both atoms' shortest: Al–O 2.2 per nm² at 1.90 Å, Al–S 2.2 per nm² at 2.29 Å, Ni–S 6.5 per nm² at 2.30–2.39 Å, Al–Zr 2.2 per nm² at 2.78 Å, Ni–Zr 2.2 per nm² at 3.16 Å", "structure": {"cell_A": [[5.708, 0.0, 0.0], [0.0, 8.072, 0.0], [0.0, 0.0, 44.8]], "symbols": "S Zr O S Zr O O Zr Zr O S S S Zr O S Zr O O Zr Zr O S S S Zr O S Zr O O Zr Zr O S S S Zr O S Zr O O Zr Zr O S S S Zr O S Zr O O Zr Zr O S S Ni Al Ni Al Ni Al Ni Al Ni Al Ni Al Ni Al Ni Al Ni Al Ni Al Ni Al Ni Al Ni Al Ni Al Ni Al Ni Al Ni Al Ni Al Ni Al Ni Al Ni Al Ni Al Ni Al Ni Al", "substrate_atoms": 60, "positions_from_the_learned_potential_A": [[5.12, 6.31, 6.74], [4.73, 0.52, 7.76], [2.35, 5.16, 7.51], [0.27, 2.59, 7.24], [3.85, 4.04, 8.07], [3.21, 1.99, 8.05], [0.64, 8.05, 8.78], [1.07, 5.97, 8.78], [1.82, 1.51, 9.49], [5.17, 4.8, 9.45], [3.31, 7.42, 9.54], [2.39, 4.02, 10.18], [5.21, 2.03, 10.79], [4.7, 4.63, 11.5], [2.31, 1.27, 11.5], [0.48, 6.72, 11.5], [3.88, 0.0, 12.07], [3.39, 6.05, 12.26], [0.54, 4.04, 12.75], [1.02, 2.02, 12.95], [1.83, 5.48, 13.52], [5.17, 0.76, 13.52], [3.33, 3.37, 13.52], [2.38, 0.0, 14.19], [5.24, 6.05, 14.87], [4.69, 0.57, 15.54], [2.31, 5.29, 15.54], [0.47, 2.69, 15.54], [3.88, 4.04, 16.11], [3.39, 2.02, 16.3], [0.54, 0.0, 16.79], [1.02, 6.05, 16.98], [1.83, 1.45, 17.55], [5.17, 4.8, 17.55], [3.33, 7.4, 17.55], [2.38, 4.04, 18.22], [5.24, 2.02, 18.9], [4.69, 4.61, 19.57], [2.31, 1.25, 19.57], [0.47, 6.72, 19.57], [3.88, 0.0, 20.15], [3.39, 6.05, 20.34], [0.54, 4.04, 20.83], [1.03, 2.03, 20.98], [1.83, 5.48, 21.56], [5.17, 0.76, 21.58], [3.33, 3.37, 21.61], [2.34, 0.01, 22.31], [5.21, 6.06, 22.91], [4.62, 0.58, 23.55], [2.29, 5.26, 23.62], [0.45, 2.71, 23.58], [3.92, 4.1, 24.17], [3.47, 2.07, 24.4], [0.35, 0.02, 24.91], [0.97, 6.11, 25.01], [1.77, 1.43, 25.4], [5.1, 4.93, 25.7], [3.22, 7.4, 25.64], [2.21, 3.88, 26.21], [3.62, 5.11, 37.92], [5.05, 7.13, 38.06], [3.62, 7.13, 35.94], [5.05, 5.11, 36.0], [3.62, 5.11, 33.97], [5.05, 7.13, 33.96], [3.62, 7.12, 31.96], [5.04, 5.11, 31.94], [3.67, 5.13, 29.83], [5.03, 7.15, 29.93], [3.64, 7.18, 27.89], [5.05, 5.14, 27.58], [3.62, 1.08, 37.92], [5.05, 3.09, 38.06], [3.62, 3.09, 35.94], [5.05, 1.07, 36.0], [3.62, 1.07, 33.97], [5.05, 3.09, 33.96], [3.62, 3.1, 31.94], [5.04, 1.08, 31.99], [3.65, 1.1, 29.98], [5.05, 3.11, 29.87], [3.58, 3.06, 27.92], [5.08, 1.11, 27.91], [0.77, 5.11, 37.92], [2.19, 7.13, 38.06], [0.76, 7.13, 35.94], [2.19, 5.11, 36.0], [0.77, 5.11, 33.97], [2.19, 7.13, 33.96], [0.76, 7.11, 31.96], [2.2, 5.11, 31.92], [0.73, 5.1, 29.9], [2.2, 7.14, 29.98], [0.73, 7.14, 28.03], [2.16, 5.26, 28.03], [0.77, 1.08, 37.92], [2.19, 3.09, 38.06], [0.76, 3.09, 35.94], [2.19, 1.07, 36.0], [0.77, 1.07, 33.97], [2.19, 3.09, 33.96], [0.76, 3.1, 31.93], [2.2, 1.08, 31.97], [0.74, 1.07, 30.05], [2.19, 3.12, 29.94], [0.79, 3.04, 27.88], [2.17, 1.04, 28.15]], "relaxed_positions_A": [[5.12, 6.31, 6.74], [4.73, 0.52, 7.76], [2.35, 5.16, 7.51], [0.27, 2.59, 7.24], [3.85, 4.04, 8.07], [3.21, 1.99, 8.05], [0.64, 8.05, 8.78], [1.07, 5.97, 8.78], [1.82, 1.51, 9.49], [5.17, 4.8, 9.45], [3.31, 7.42, 9.54], [2.39, 4.02, 10.18], [5.21, 2.03, 10.79], [4.7, 4.63, 11.5], [2.31, 1.27, 11.5], [0.48, 6.72, 11.5], [3.88, 0.0, 12.07], [3.39, 6.05, 12.26], [0.54, 4.04, 12.75], [1.02, 2.02, 12.95], [1.83, 5.48, 13.52], [5.17, 0.76, 13.52], [3.33, 3.37, 13.52], [2.38, 0.0, 14.19], [5.24, 6.05, 14.87], [4.69, 0.57, 15.54], [2.31, 5.29, 15.54], [0.47, 2.69, 15.54], [3.88, 4.04, 16.11], [3.39, 2.02, 16.3], [0.54, 0.0, 16.79], [1.02, 6.05, 16.98], [1.83, 1.45, 17.55], [5.17, 4.8, 17.55], [3.33, 7.4, 17.55], [2.38, 4.04, 18.22], [5.24, 2.02, 18.9], [4.69, 4.61, 19.57], [2.31, 1.25, 19.57], [0.47, 6.72, 19.57], [3.88, 0.0, 20.15], [3.39, 6.05, 20.34], [0.54, 4.04, 20.83], [1.03, 2.03, 21.01], [1.84, 5.47, 21.61], [5.17, 0.77, 21.57], [3.34, 3.37, 21.59], [2.36, 0.0, 22.28], [5.24, 6.06, 22.93], [4.65, 0.58, 23.58], [2.31, 5.27, 23.62], [0.48, 2.71, 23.59], [3.94, 4.11, 24.22], [3.48, 2.07, 24.38], [0.43, 0.03, 24.88], [1.01, 6.12, 25.06], [1.82, 1.43, 25.46], [5.13, 4.94, 25.72], [3.27, 7.39, 25.61], [2.25, 3.9, 26.22], [3.61, 5.11, 37.98], [5.03, 7.13, 38.12], [3.61, 7.13, 36.0], [5.03, 5.11, 36.05], [3.61, 5.11, 34.03], [5.03, 7.13, 34.02], [3.61, 7.1, 32.0], [5.03, 5.08, 31.98], [3.66, 5.09, 29.88], [5.01, 7.11, 29.94], [3.63, 7.2, 27.88], [5.05, 5.12, 27.61], [3.61, 1.08, 37.98], [5.03, 3.1, 38.12], [3.61, 3.09, 36.0], [5.03, 1.07, 36.05], [3.61, 1.07, 34.03], [5.03, 3.09, 34.02], [3.61, 3.07, 31.99], [5.03, 1.05, 32.03], [3.65, 1.07, 30.0], [5.04, 3.08, 29.89], [3.55, 3.07, 27.93], [5.09, 1.12, 27.91], [0.75, 5.11, 37.98], [2.18, 7.13, 38.12], [0.75, 7.13, 36.0], [2.18, 5.11, 36.05], [0.75, 5.11, 34.03], [2.18, 7.13, 34.02], [0.75, 7.09, 32.0], [2.19, 5.09, 31.97], [0.71, 5.08, 29.95], [2.2, 7.12, 30.0], [0.74, 7.14, 28.04], [2.16, 5.25, 28.07], [0.75, 1.08, 37.98], [2.18, 3.1, 38.12], [0.75, 3.09, 36.0], [2.18, 1.07, 36.05], [0.75, 1.07, 34.03], [2.18, 3.09, 34.02], [0.75, 3.07, 31.97], [2.19, 1.06, 32.01], [0.72, 1.02, 30.08], [2.18, 3.09, 29.98], [0.79, 3.07, 27.92], [2.14, 1.04, 28.19]], "largest_force_eV_per_A": 0.06}, "run_times": ["structure search with the learned potential PET-MAD and D3 (108 atoms): 153 s on 16 vCPUs (AMD EPYC).", "r²SCAN+rVV10 potentials and edges of a bulk crystal in our DFT code (12 atoms): 5 s on 16 vCPUs (AMD EPYC).", "HSE06 band edges of a bulk crystal in our DFT code (12 atoms): 12 s on 16 vCPUs (AMD EPYC).", "r²SCAN+rVV10 relaxation of a slab in our DFT code, 3 runs (48 to 108 atoms): 50 to 360 s each on 16 vCPUs (AMD EPYC).", "r²SCAN+rVV10 single point of a slab in our DFT code, 3 runs (48 to 108 atoms): 28 to 356 s each on 16 vCPUs (AMD EPYC, Intel Xeon)."]}